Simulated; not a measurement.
{"reaction": "Hf(C2H5)2F2 + Zn(C2H5)2 → Hf(C2H5)3F + Zn(C2H5)F", "what": "Exchange of ligands in the gas: F on Hf changes places with C2H5 on the Zn of Zn(C2H5)2.", "about": "One reaction of two uncharged molecules in the gas. The first is a precursor for atomic layer or chemical vapour deposition, a fragment of one or the product of its earlier exchanges, and the other a co-reactant, etchant, by-product or radical that it may meet. Such reactions run where doses overlap, and are only analogues of those on a surface. The reaction was listed by rule, so the same pair may react faster in another way, and its molecules may never have been made. Each is taken as a monomer, though some, such as BH3 and many of Al's, dimerise. Formulas show which atoms are joined, and no multiple bonds.", "method": {"program": "PySCF 2.15.1, in Gaussian basis sets with density fitting. Elements beyond Kr have scalar-relativistic core potentials, and lighter ones no relativity.", "search": "The learned potential OrbMol-v2 searched each molecule's shapes, conformers and spins. It sought the path from random guesses with the bonds half made, and by drawing the free molecules together, and followed each saddle down on both sides. Isomers of one complex are taken to interconvert freely.", "structures": "The lowest few forms of each molecule and the lowest path's saddles were relaxed in ωB97X-D3(BJ), in def2-TZVP with def2-SVP on C and H. So were that path's intermediates, and the reactants' complex and the deepest one where the potential binds them by over 34 kJ/mol, in one whole spin. That functional also gave the harmonic vibrations (by finite differences), the dipoles, the Mayer bond orders and the Hirshfeld charges, whose free atoms are spherical, spin-restricted Hartree–Fock ones.", "energies": "Single points on those structures in def2-TZVPD, with no counterpoise correction. ωB97M-V is the main method, and each molecule has the spin that is lowest in it. Open shells are unrestricted, and so is a singlet saddle, pair's complex or molecule with a partly filled d shell, where ωB97X-D3(BJ) finds that lower. Those states were tested for stability only in that functional, from which the others start. The d⁰ molecules of Cr, Ru and Os were tested too, unless a doubt says otherwise, but are taken as open shells only where all four functionals prefer that by 8 kJ/mol or more, since exact exchange favours it. Other singlet molecules are restricted and untested. r²SCAN has no exact exchange, and usually puts barriers too low. Spin–orbit coupling is left out, but for the levels of free O, OH and halogen atoms, which are from separate first-order PBE0 runs in our DFT code.", "CCSD(T)": "On restricted Hartree–Fock orbitals with a frozen core, in def2-TZVPP, plus MP2's change on going to def2-QZVPP. It isn't extrapolated to a complete basis. Transition metals' outer s and p shells, and the d shells of Ga to Br and In to I, are correlated in these valence bases with no counterpoise correction, which overbinds their saddles and complexes (by up to 26 kJ/mol, or 39%, in a few tests in MP2).", "thermal_terms": "Ideal gases at 1 bar, of rigid rotors with unscaled harmonic vibrations, each in one conformer. The entropy of modes under about 100 cm⁻¹ is damped by Grimme's formula. All the methods share these terms.", "rates": "Transition-state theory from the free reactants over each saddle, with Eckart's tunnelling. That is in series with their meeting, as hard spheres 5 Å across, and with the products' parting, by detailed balance with such a meeting (or for a single product, with its falling apart at kT/h). They're forward rates, in the limit of high pressure, with any complex in a steady state. An error of 10 kJ/mol changes one eightfold at 300 °C. The shared entropies' error can be tenfold too, and isn't in the spread."}, "known_errors": ["Against measurements on small molecules, ωB97M-V missed three of our five marks. Its reaction enthalpies are off by 7 kJ/mol on average (8%) in 27 cases with no transition metal, which passed, and by 20 (24%) in 14 with one, which missed. Its 16 rates of abstraction are off threefold on average, which passed. Its 12 other rates are off twentyfold, and their changes between like cases by 106%, which missed. The worst are its only two of transition metals: Ti(NMe2)4 with NH3 is ten million times too slow, for no known reason, and Fe(CO)4 with H2, which changes spin, 20,000 times too fast. Its 20 activation energies are off by 7 kJ/mol (42%), which missed. In that order CCSD(T), which lacks that Ti case, is off by 6%, 16%, elevenfold, eightfold and 21%. Four more cases have no calculated rate. Nearly all the rates are of silanes and germanes, and none is of Mo, W, Ru, Rh or Ir, nor of an exchange between centres, a silylation, an addition to an oxo or a transfer of O.", "In 47 random cases with a rate, most of them small, a separate search from other random starts gave one over ten times higher in 1 (2%), by 300,000 times, and over ten times lower in 2.", "DFT refines only the potential's lowest saddle for a stage, unless that fails. "], "molecules": {"Hf(C2H5)2F2": {"spin": "singlet", "reacting_bonds": ["Hf–F 1.92 Å, order 0.98"], "charges_e": ["Hf +0.86"], "dipole_D": 1.62, "symmetry_number": 2}, "Zn(C2H5)2": {"spin": "singlet", "reacting_bonds": ["Zn–C 1.96 Å, order 0.97"], "charges_e": ["Zn +0.48"], "dipole_D": 0.13, "symmetry_number": 2}, "Hf(C2H5)3F": {"spin": "singlet", "reacting_bonds": ["Hf–C 2.22 Å, order 0.98"], "charges_e": ["Hf +0.81"], "dipole_D": 1.39, "symmetry_number": 3}, "Zn(C2H5)F": {"spin": "singlet", "reacting_bonds": ["Zn–F 1.76 Å, order 0.79"], "charges_e": ["Zn +0.56"], "dipole_D": 2.9, "symmetry_number": 1}}, "reaction_enthalpy_at_298_K_kJ_mol": {"ωB97M-V": 121.9, "PW6B95-D3(BJ)": 118.1, "PBE0-D3(BJ)": 119.1, "r²SCAN-D4": 122.1, "CCSD(T)": 128.3, "range": "10.2 kJ/mol, 8% of their mean size", "signs": "agree"}, "of_which_zero_point_kJ_mol": -1.8, "reaction_entropy_at_298_K_J_mol_K": -14.0, "ωB97M-V_reaction_free_energy_at_1_bar_kJ_mol": {"100 °C": 126.9, "200 °C": 127.8, "300 °C": 128.7, "400 °C": 129.4}, "paths": [{"whole_spin": "singlet", "tries": 88, "path": "The lowest found. A lower one may exist.", "stages": [{"no_saddle_in_DFT": "On the potential the free products can fall together into the reactants' complex with no barrier. ωB97X-D3(BJ) single points at 21 places on that approach, from +4 to -158 kJ/mol over those molecules in their lowest spins, rise by 13 kJ/mol, so there may be a barrier of up to about that, but a search from their top found no saddle of this reaction."}], "lowest_complexes_found": [{"what": "the reactants' complex", "enthalpy_over_the_free_reactants_at_298_K_kJ_mol": {"ωB97M-V": -27.7, "PW6B95-D3(BJ)": -31.0, "PBE0-D3(BJ)": -18.4, "r²SCAN-D4": -27.5, "range": "12.6 kJ/mol, 48% of their mean size", "signs": "agree"}, "entropy_at_298_K_J_mol_K": -208.3, "parting": ["Hf–F 1.97 Å, order 0.81", "Zn–C 2.01 Å, order 0.80"], "forming": ["Hf–C 2.66 Å, order 0.21", "Zn–F 2.43 Å, order 0.11"], "charge_on_the_first_reactants_atoms_e": -0.17}]}], "rates": {"no_saddle": "The methods enter only by the reaction's free energy, so their agreement says nothing of the rate's error.", "°C": [100, 200, 300, 400], "log10_rate_constant_cm3_per_molecule_and_s": {"ωB97M-V": [-27.4, -23.7, -21.2, -19.5], "PW6B95-D3(BJ)": [-26.8, -23.3, -20.9, -19.2], "PBE0-D3(BJ)": [-27.0, -23.4, -21.0, -19.3], "r²SCAN-D4": [-27.4, -23.7, -21.3, -19.5], "CCSD(T)": [-28.3, -24.4, -21.8, -20.0], "range": [1.5, 1.1, 0.9, 0.8]}, "ωB97M-V_log10_chance_per_collision": [-17.7, -14.1, -11.7, -10.0], "ωB97M-V_limited_at_300_°C_by": "the products' parting, so this is only a ceiling, and the need to line up can make the real rate far lower"}, "doubts": ["Some of these results are doubtful; see the notes after them."], "notes_on_the_results": {"doubts": ["A stage of the singlet path has no saddle in DFT, and its rate takes that stage to be no bottleneck."]}, "run_times": ["search over shapes, conformers and spins, with the learned potential OrbMol-v2, 4 runs (9 to 23 atoms): 17 to 93 s each on 4 vCPUs (AMD EPYC, Intel Xeon).", "ωB97X-D3(BJ) relaxations and vibrations, and single points in four functionals, in PySCF, 3 runs (15 to 23 atoms): 303 to 2,076 s each on 8 vCPUs (AMD EPYC).", "ωB97X-D3(BJ) relaxations and vibrations, and single points in four functionals, in PySCF (9 atoms): 162 s on 4 vCPUs (AMD EPYC).", "search for a reaction's path, with the learned potential OrbMol-v2 (32 atoms): 1,163 s on 16 vCPUs (AMD EPYC).", "ωB97X-D3(BJ) single points along a path, and a saddle search from its top, in PySCF (32 atoms): 13,186 s on 16 vCPUs (AMD EPYC).", "ωB97X-D3(BJ) relaxation of a complex, its vibrations, and single points in four functionals, in PySCF (32 atoms): 7,199 s on 16 vCPUs (AMD EPYC).", "CCSD(T) in a triple-zeta basis, and MP2 in that and a quadruple-zeta one, in PySCF, 2 runs (17 to 23 atoms): 3,646 to 7,272 s each on 32 vCPUs (AMD EPYC).", "CCSD(T) in a triple-zeta basis, and MP2 in that and a quadruple-zeta one, in PySCF (15 atoms): 1,568 s on 16 vCPUs (AMD EPYC).", "CCSD(T) in a triple-zeta basis, and MP2 in that and a quadruple-zeta one, in PySCF (9 atoms): 430 s on 8 vCPUs (AMD EPYC)."]}